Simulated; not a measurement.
{"series": "Sb clusters on bare TaC(100)", "what_changes": "the number of atoms", "about": "These values are gathered from the members' own records, and the series may have further members that aren't given here. A pair of members is compared in the methods that have both. The methods disagree on it if two put it in opposite orders, each by more than any stated margin, and it's otherwise too close to tell if one is within that margin. Signs are counted likewise. A percentage is null where the mean size is within the margin. Agreement between methods doesn't show that they're right.", "quantities": [{"quantity": "heaped less flat, for the whole cluster (positive if flat is lower), in eV", "methods_and_checks": ["Slab DFT in our DFT code, on the lowest flat and heaped clusters that a search with learned potentials and DFT found. Each semilocal method relaxed those, and any hybrid's or VASP's values are single points. A positive binding is a gain. One that breaks or much stretches a bond of the slab counts as reacted, and is used only where no other was found, or where most clusters react. A cluster is heaped if an atom sits on top of others, or stands over 1.2 Å above one and clearly further from the slab, so an upright one counts. Any other is called flat, and can be tilted, puckered or even three-dimensional. Either may be a saddle. This method missed our own marks against measurements. In r²SCAN+rVV10, dimers' binding on metals had a median error of 47% (0.09 eV; always guessing the measured median gives 34%), too strong in 6 of 14, with the right sign in 10 of 11 changes over 0.1 eV. Lone atoms' binding, nearly all on metals, had a median error of 26% (0.53 eV; always guessing the measured median gives 15%), too strong in 21 of 26, with the right sign in 48 of 62 changes over 0.1 eV. Whether the flat cluster of six is the lower gave the observed wetting in 50 of 59 pairs, and wrongly said 'wets' in 9 and 'does not wet' in 0, while guessing that metals alone are wetted gets 50. No nitride, silica or passivated face was among these. The search can miss a form's lowest cluster, and the slab, its mesh or a sheet's cell can be too small. A search of twice the effort from another seed, on 25 random pairs whose surface mostly stays intact, ended over 0.1 eV lower for 8 of 129 structures and as much higher for 1 (by at most 1.2 eV, or 11% of that one's binding against free atoms). It found 6 forms that the first hadn't, and missed 3. With a denser mesh (and a metal one layer thicker) or a wider sheet, the binding per atom of 12 clusters of four against free atoms moved by at most 0.09 eV (2%). Heaped less flat moved by at most 0.11 eV (10% of its mean size), but for one case whose new search missed the lowest heap, by 2.0 eV."], "members": [{"member": "2 atoms", "r²SCAN+rVV10": 1.56, "RPBE": 1.14}, {"member": "4 atoms", "r²SCAN+rVV10": 0.88, "RPBE": 0.72, "PBEsol": 0.75}, {"member": "5 atoms", "r²SCAN+rVV10": 0.53, "RPBE": 0.33, "PBEsol": 0.17}, {"member": "6 atoms", "r²SCAN+rVV10": 0.68, "RPBE": 0.27, "PBEsol": 0.87}], "agreement": {"margin": 0.05, "all methods": {"on_each_member's_sign": {"agree": 4, "disagree": 0}, "on_each_pair's_order": {"agree": 4, "disagree": 2}}, "RPBE against r²SCAN+rVV10": {"on_each_member's_sign": {"agree": 4, "disagree": 0}, "on_each_pair's_order": {"agree": 5, "disagree": 1}, "mean_difference": -0.298, "mean_absolute_difference_as_percent_of_the_mean_size": 32.6, "mean_absolute_difference_in_changes_between_members_as_percent_of_their_mean_size": 30.1}, "PBEsol against r²SCAN+rVV10": {"on_each_member's_sign": {"agree": 3, "disagree": 0}, "on_each_pair's_order": {"agree": 2, "disagree": 1}, "mean_difference": -0.1, "mean_absolute_difference_as_percent_of_the_mean_size": 32.5, "mean_absolute_difference_in_changes_between_members_as_percent_of_their_mean_size": 157.1}}}, {"quantity": "binding of the last atom, against a lone adatom, in eV", "methods_and_checks": ["Slab DFT in our DFT code, on the lowest flat and heaped clusters that a search with learned potentials and DFT found. Each semilocal method relaxed those, and any hybrid's or VASP's values are single points. A positive binding is a gain. One that breaks or much stretches a bond of the slab counts as reacted, and is used only where no other was found, or where most clusters react. A cluster is heaped if an atom sits on top of others, or stands over 1.2 Å above one and clearly further from the slab, so an upright one counts. Any other is called flat, and can be tilted, puckered or even three-dimensional. Either may be a saddle. This method missed our own marks against measurements. In r²SCAN+rVV10, dimers' binding on metals had a median error of 47% (0.09 eV; always guessing the measured median gives 34%), too strong in 6 of 14, with the right sign in 10 of 11 changes over 0.1 eV. Lone atoms' binding, nearly all on metals, had a median error of 26% (0.53 eV; always guessing the measured median gives 15%), too strong in 21 of 26, with the right sign in 48 of 62 changes over 0.1 eV. Whether the flat cluster of six is the lower gave the observed wetting in 50 of 59 pairs, and wrongly said 'wets' in 9 and 'does not wet' in 0, while guessing that metals alone are wetted gets 50. No nitride, silica or passivated face was among these. The search can miss a form's lowest cluster, and the slab, its mesh or a sheet's cell can be too small. A search of twice the effort from another seed, on 25 random pairs whose surface mostly stays intact, ended over 0.1 eV lower for 8 of 129 structures and as much higher for 1 (by at most 1.2 eV, or 11% of that one's binding against free atoms). It found 6 forms that the first hadn't, and missed 3. With a denser mesh (and a metal one layer thicker) or a wider sheet, the binding per atom of 12 clusters of four against free atoms moved by at most 0.09 eV (2%). Heaped less flat moved by at most 0.11 eV (10% of its mean size), but for one case whose new search missed the lowest heap, by 2.0 eV."], "members": [{"member": "2 atoms", "r²SCAN+rVV10": -1.09, "RPBE": -0.79}, {"member": "3 atoms", "r²SCAN+rVV10": 0.2, "RPBE": 0.01}, {"member": "4 atoms", "r²SCAN+rVV10": -0.26, "RPBE": 0.17, "PBEsol": -0.57}, {"member": "5 atoms", "r²SCAN+rVV10": -0.21, "RPBE": -0.23, "PBEsol": -0.17}, {"member": "6 atoms", "r²SCAN+rVV10": -0.27, "RPBE": -0.29, "PBEsol": -0.21}], "agreement": {"margin": 0.05, "all methods": {"on_each_member's_sign": {"agree": 3, "disagree": 1, "too_close_to_tell": 1}, "on_each_pair's_order": {"agree": 6, "disagree": 3, "too_close_to_tell": 1}}, "RPBE against r²SCAN+rVV10": {"on_each_member's_sign": {"agree": 3, "disagree": 1, "too_close_to_tell": 1}, "on_each_pair's_order": {"agree": 7, "disagree": 1, "too_close_to_tell": 2}, "mean_difference": 0.1, "mean_absolute_difference_as_percent_of_the_mean_size": 47.3, "mean_absolute_difference_in_changes_between_members_as_percent_of_their_mean_size": 59.1}, "PBEsol against r²SCAN+rVV10": {"on_each_member's_sign": {"agree": 3, "disagree": 0}, "on_each_pair's_order": {"agree": 0, "disagree": 0, "too_close_to_tell": 3}, "mean_difference": -0.07, "mean_absolute_difference_as_percent_of_the_mean_size": 55.4, "mean_absolute_difference_in_changes_between_members_as_percent_of_their_mean_size": null}}}]}